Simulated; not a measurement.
{"reaction": "TaBr5 + CH3 → TaBr4 + CH3Br", "what": "Abstraction in the gas: CH3 takes Br from Ta.", "about": "One reaction of two uncharged molecules in the gas. The first is a precursor for atomic layer or chemical vapour deposition, a fragment of one or the product of its earlier exchanges, and the other a co-reactant, etchant, by-product or radical that it may meet. Such reactions run where doses overlap, and are only analogues of those on a surface. The reaction was listed by rule, so the same pair may react faster in another way, and its molecules may never have been made. Each is taken as a monomer, though some, such as BH3 and many of Al's, dimerise. Formulas show which atoms are joined, and no multiple bonds.", "method": {"program": "PySCF 2.15.1, in Gaussian basis sets with density fitting. Elements beyond Kr have scalar-relativistic core potentials, and lighter ones no relativity.", "search": "The learned potential OrbMol-v2 searched each molecule's shapes, conformers and spins. It sought the path from random guesses with the bonds half made, and by drawing the free molecules together, and followed each saddle down on both sides. Isomers of one complex are taken to interconvert freely.", "structures": "The lowest few forms of each molecule and the lowest path's saddles were relaxed in ωB97X-D3(BJ), in def2-TZVP with def2-SVP on C and H. So were that path's intermediates, and the reactants' complex and the deepest one where the potential binds them by over 34 kJ/mol, in one whole spin. That functional also gave the harmonic vibrations (by finite differences), the dipoles, the Mayer bond orders and the Hirshfeld charges, whose free atoms are spherical, spin-restricted Hartree–Fock ones.", "energies": "Single points on those structures in def2-TZVPD, with no counterpoise correction. ωB97M-V is the main method, and each molecule has the spin that is lowest in it. Open shells are unrestricted, and so is a singlet saddle, pair's complex or molecule with a partly filled d shell, where ωB97X-D3(BJ) finds that lower. Those states were tested for stability only in that functional, from which the others start. The d⁰ molecules of Cr, Ru and Os were tested too, unless a doubt says otherwise, but are taken as open shells only where all four functionals prefer that by 8 kJ/mol or more, since exact exchange favours it. Other singlet molecules are restricted and untested. r²SCAN has no exact exchange, and usually puts barriers too low. Spin–orbit coupling is left out, but for the levels of free O, OH and halogen atoms, which are from separate first-order PBE0 runs in our DFT code.", "CCSD(T)": "On restricted Hartree–Fock orbitals with a frozen core, in def2-TZVPP, plus MP2's change on going to def2-QZVPP. It isn't extrapolated to a complete basis. Transition metals' outer s and p shells, and the d shells of Ga to Br and In to I, are correlated in these valence bases with no counterpoise correction, which overbinds their saddles and complexes (by up to 26 kJ/mol, or 39%, in a few tests in MP2).", "thermal_terms": "Ideal gases at 1 bar, of rigid rotors with unscaled harmonic vibrations, each in one conformer. The entropy of modes under about 100 cm⁻¹ is damped by Grimme's formula. All the methods share these terms.", "rates": "Transition-state theory from the free reactants over each saddle, with Eckart's tunnelling. That is in series with their meeting, as hard spheres 5 Å across, and with the products' parting, by detailed balance with such a meeting (or for a single product, with its falling apart at kT/h). They're forward rates, in the limit of high pressure, with any complex in a steady state. An error of 10 kJ/mol changes one eightfold at 300 °C. The shared entropies' error can be tenfold too, and isn't in the spread."}, "known_errors": ["Against measurements on small molecules, ωB97M-V missed three of our five marks. Its reaction enthalpies are off by 7 kJ/mol on average (8%) in 27 cases with no transition metal, which passed, and by 20 (24%) in 14 with one, which missed. Its 16 rates of abstraction are off threefold on average, which passed. Its 12 other rates are off twentyfold, and their changes between like cases by 106%, which missed. The worst are its only two of transition metals: Ti(NMe2)4 with NH3 is ten million times too slow, for no known reason, and Fe(CO)4 with H2, which changes spin, 20,000 times too fast. Its 20 activation energies are off by 7 kJ/mol (42%), which missed. In that order CCSD(T), which lacks that Ti case, is off by 6%, 16%, elevenfold, eightfold and 21%. Four more cases have no calculated rate. Nearly all the rates are of silanes and germanes, and none is of Mo, W, Ru, Rh or Ir, nor of an exchange between centres, a silylation, an addition to an oxo or a transfer of O.", "In 47 random cases with a rate, most of them small, a separate search from other random starts gave one over ten times higher in 1 (2%), by 300,000 times, and over ten times lower in 2.", "DFT refines only the potential's lowest saddle for a stage, unless that fails. "], "molecules": {"TaBr5": {"spin": "singlet", "reacting_bonds": ["Ta–Br 2.46 Å, order 1.15"], "charges_e": ["Ta +0.48"], "dipole_D": 0.01, "symmetry_number": 6}, "CH3": {"spin": "doublet", "dipole_D": 0.0, "symmetry_number": 6}, "TaBr4": {"spin": "doublet", "charges_e": ["Ta +0.42"], "dipole_D": 0.01, "symmetry_number": 4}, "CH3Br": {"spin": "singlet", "reacting_bonds": ["C–Br 1.93 Å, order 1.00"], "charges_e": ["C -0.10"], "dipole_D": 1.89, "symmetry_number": 3}}, "reaction_enthalpy_at_298_K_kJ_mol": {"ωB97M-V": -40.5, "PW6B95-D3(BJ)": -20.7, "PBE0-D3(BJ)": -21.4, "r²SCAN-D4": 3.4, "CCSD(T)": -16.8, "range": "43.9 kJ/mol, 214% of their mean size", "signs": "differ"}, "of_which_zero_point_kJ_mol": 17.6, "reaction_entropy_at_298_K_J_mol_K": 21.2, "ωB97M-V_reaction_free_energy_at_1_bar_kJ_mol": {"100 °C": -48.2, "200 °C": -49.6, "300 °C": -50.6, "400 °C": -51.5}, "paths": [{"whole_spin": "doublet", "tries": 264, "path": "The lowest found. A lower one may exist.", "stages": [{"saddle_between": "the reactants' complex and the products' complex, by descents in DFT", "imaginary_mode_cm-1": "453i", "enthalpy_over_the_free_reactants_at_298_K_kJ_mol": {"ωB97M-V": 25.7, "PW6B95-D3(BJ)": 11.3, "PBE0-D3(BJ)": 10.4, "r²SCAN-D4": 11.1, "range": "15.3 kJ/mol, 105% of their mean size", "signs": "agree"}, "of_which_zero_point_kJ_mol": 10.3, "entropy_at_298_K_J_mol_K": -125.4, "parting": ["Ta–Br 2.47 Å, order 1.08"], "forming": ["C–Br 2.51 Å, order 0.32"], "other_bonds_between_the_two": ["Ta–C 4.18 Å, order 0.14"], "charge_on_the_first_reactants_atoms_e": -0.06, "spin_on_them": 0.36, "structure_Å": "Ta 0.00 0.00 0.00; Br 1.34 -2.02 0.07; Br 0.77 2.26 0.43; Br 0.68 0.29 -2.35; Br -2.31 -0.25 -0.66; Br -0.52 -0.27 2.39; C -1.21 0.14 -3.99; H -1.83 0.97 -3.65; H -1.56 -0.87 -3.79; H -0.60 0.30 -4.89"}], "lowest_complexes_found": [{"what": "the products' complex", "enthalpy_over_the_free_reactants_at_298_K_kJ_mol": {"ωB97M-V": -74.5, "PW6B95-D3(BJ)": -54.6, "PBE0-D3(BJ)": -55.5, "r²SCAN-D4": -23.2, "range": "51.3 kJ/mol, 99% of their mean size", "signs": "agree"}, "entropy_at_298_K_J_mol_K": -123.9, "parting": ["Ta–Br 2.75 Å, order 0.42"], "forming": ["C–Br 1.93 Å, order 0.97"], "charge_on_the_first_reactants_atoms_e": -0.12, "spin_on_them": 0.99}, {"what": "the reactants' complex", "enthalpy_over_the_free_reactants_at_298_K_kJ_mol": {"ωB97M-V": -23.8, "PW6B95-D3(BJ)": -28.6, "PBE0-D3(BJ)": -24.6, "r²SCAN-D4": -19.9, "range": "8.7 kJ/mol, 36% of their mean size", "signs": "agree"}, "entropy_at_298_K_J_mol_K": -129.6, "parting": ["Ta–Br 2.46 Å, order 1.16"], "forming": ["C–Br 3.31 Å, order 0.00"], "other_bonds_between_the_two": ["Ta–C 2.83 Å, order 0.41"], "charge_on_the_first_reactants_atoms_e": -0.11, "spin_on_them": 0.24}]}], "rates": {"°C": [100, 200, 300, 400], "log10_rate_constant_cm3_per_molecule_and_s": {"ωB97M-V": [-16.6, -15.7, -15.1, -14.7], "PW6B95-D3(BJ)": [-14.6, -14.1, -13.8, -13.6], "PBE0-D3(BJ)": [-14.4, -14.0, -13.8, -13.5], "r²SCAN-D4": [-14.5, -14.1, -13.8, -13.6], "range": [2.2, 1.7, 1.3, 1.2]}, "ωB97M-V_log10_chance_per_collision": [-7.3, -6.5, -6.0, -5.6], "ωB97M-V_limited_at_300_°C_by": "a saddle", "ωB97M-V_tunnelling_factor_at_the_highest_saddle": [1.1, 1.1, 1.1, 1.0]}, "doubts": ["An open 5d shell has strong spin–orbit coupling, which is left out, and can move these energies by tens of kJ/mol."], "run_times": ["search over shapes, conformers and spins, with the learned potential OrbMol-v2, 4 runs (4 to 6 atoms): 13 to 25 s each on 4 vCPUs (AMD EPYC).", "ωB97X-D3(BJ) relaxations and vibrations, and single points in four functionals, in PySCF (6 atoms): 1,615 s on 8 vCPUs (AMD EPYC).", "ωB97X-D3(BJ) relaxations and vibrations, and single points in four functionals, in PySCF, 2 runs (4 to 5 atoms): 17 to 45 s each on 4 vCPUs (AMD EPYC).", "ωB97X-D3(BJ) relaxations and vibrations, and single points in four functionals, in PySCF (5 atoms): 1,594 s on 16 vCPUs (Intel Xeon).", "search for a reaction's path, with the learned potential OrbMol-v2, 2 runs (10 atoms): 206 to 333 s each on 16 vCPUs (AMD EPYC).", "ωB97X-D3(BJ) saddle search and vibrations, and single points in four functionals, in PySCF (10 atoms): 6,739 s on 16 vCPUs (Intel Xeon).", "ωB97X-D3(BJ) relaxation of a complex, its vibrations, and single points in four functionals, in PySCF, 2 runs (10 atoms): 2,564 to 3,162 s each on 16 vCPUs (AMD EPYC).", "CCSD(T) in a triple-zeta basis, and MP2 in that and a quadruple-zeta one, in PySCF, 2 runs (5 to 6 atoms): 2,667 to 5,633 s each on 32 vCPUs (AMD EPYC, Intel Xeon).", "CCSD(T) in a triple-zeta basis, and MP2 in that and a quadruple-zeta one, in PySCF, 2 runs (4 to 5 atoms): 11 to 26 s each on 4 vCPUs (AMD EPYC)."]}